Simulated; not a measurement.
{"formula": "ScCu2", "space_group": "I4/mmm", "property": "orbital make-up of the electronic states", "method": {"name": "r²SCAN, with Löwdin's projections of the states", "program": "our DFT code", "known_error": "In our tests on 61 crystals, our DFT code and VASP agreed within 0.05 eV on a centre and 1 point on a share nine times in ten, but another choice of orbitals often changes a share by 10 to 60% of itself, and typically moves a centre by 0.1 eV, or by 0.3 for an early metal's d and 0.7 for a metal's p."}, "notes": ["Our DFT code projects the states on free atoms' orbitals, made orthogonal by Löwdin's method, and our own script averages over energy, so counts and shares are approximate.", "A shell's centre is the mean energy of the middle 80% of its filled states, over all its element's atoms, and its marks are the means around their 10% and 90% points. Its count includes its share of the bonds, so a formally empty shell has one too.", "Energies are from the Fermi level, and states are counted down to −12 eV, or −17 for Sc 3d. A shell may have gaps between its marks, so its centre is a mean and needn't be a level. Weight in a distant band can pull a mark far out, and the centre too.", "Densities of states are of both spins, and are converged to about 5%, except beside narrow peaks and in dips. Those at the Fermi level are averaged over about 0.1 eV, so beside a steep edge they take in its tail.", "The d shell of Sc is wide enough to take in part of the neighbours' states, so its weight in the filled states and at the Fermi level can be too high."], "caution": "Some of these results are doubtful; see the notes after them.", "structure": {"cell": {"a": 3.269, "c": 8.327}, "sites": [["Sc", "2a", 0, 0, 0], ["Cu", "4e", 0, 0, 0.3253]], "relaxed_in": "r²SCAN", "starting_structure": "a guess, made by putting other elements into another crystal's structure, and relaxing or resizing it with learned potentials"}, "values": {"filled_shells": {"Sc 3d": {"electrons_per_atom": 2.1, "centre_eV": -2.12, "lower_mark_eV": -4.5, "upper_mark_eV": -0.4}, "Cu 3d": {"electrons_per_atom": 9.7, "centre_eV": -3.25, "lower_mark_eV": -4.1, "upper_mark_eV": -2.4}}, "states_at_the_fermi_level_per_eV_per_atom": 0.36, "mean_states_per_eV_per_atom_in_ranges_from_the_fermi_level": {"−1.5 to 0 eV": 0.44, "−0.3 to 0 eV": 0.37, "0 to 0.3 eV": 0.36, "0 to 1.5 eV": 0.38}, "shares_at_the_fermi_level_percent": {"Sc 3d": 49, "Cu 3d": 8, "the rest": 44}, "states_at_the_fermi_level_per_eV_per_atom_of_its_element": {"Sc 3d": 0.53, "Cu 3d": 0.042}}, "ground_state": {"method": "r²SCAN", "program": "our DFT code", "energy_above_hull_meV_per_atom": 0, "magnetic_order": "none"}, "notes_on_the_results": {"notes": ["Within 1.5 eV of the Fermi level the density of states, per eV and atom and averaged over about 0.1 eV, is highest (0.66) at +1.00 eV. Within 1.5 eV of the Fermi level it is lowest (0.20) at +0.60 eV.", "The rest of the states lies in shells that aren't named, such as most elements' outer s, or in no orbital, as between the atoms. At the Fermi level it is so large that the named shells are a poor description. Most metals' empty p shells aren't projected on, so their neighbours' counts and shares take in part of that weight.", "The remaining notes are on the crystal's structure and ground state.", "The crystal's relaxation began in space group Cmcm with 6 atoms in the primitive cell, and ended within 0.03 Å of the higher symmetry of space group I4/mmm.", "Learned potentials relaxed some other structures of this formula and put them higher, and DFT didn't calculate them, so one may still be lower."]}, "run_times": {"this_property": ["Our DFT code, r²SCAN single point with density of states (3 atoms, 12×12×12 k-mesh, 22×22×22 k-mesh for the density of states): 21 s on 4 vCPUs (AMD EPYC)."]}}